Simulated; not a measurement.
{"formula": "GeIr2Se5", "space_group": "P2/m", "property": "effective masses", "method": {"name": "r²SCAN+rVV10 without spin–orbit coupling or phonons, as the bare bands' conductivity masses, averaged over each edge's carriers at 300 K", "program": "The DFT code and BoltzTraP2 26.3.1", "known_error": "In our tests against HSE06 with spin–orbit coupling, r²SCAN's mean masses were 8% off for the electrons of 12 semiconductors and 13% off for the holes of nine, which were mostly too light."}, "notes": ["The layers lie in the ab plane.", "A carrier's mass is the harmonic mean over directions.", "The distance to the next band is the least at one k-point, among the states within 0.1 eV of the edge.", "Coordinates of k are in the reciprocal axes of the conventional cell."], "caution": "Some of these results are doubtful; see the notes after them.", "values": {"electron_mass_mₑ": 1.0, "electron_masses_by_direction_mₑ": {"along a": 0.49, "along b": 1.2, "normal to the ab plane": 11}, "electron_mass_within_layers_mₑ": 0.7, "electron_density_of_states_mass_mₑ": 1.3, "effective_density_of_conduction_states_at_300_K_per_cm3": 3.9e+19, "conduction_bottom_at": "zone-boundary point k = (0.5, 0.5, −0.5)", "distance_to_the_next_conduction_band_eV": 0.37, "hole_mass_mₑ": 1.6, "hole_masses_by_direction_mₑ": {"at 2° from a": 0.71, "at 2° from the normal to the ab plane": 3.3, "along b": 5.8}, "hole_mass_within_layers_mₑ": 1.3, "hole_density_of_states_mass_mₑ": 3.3, "effective_density_of_valence_states_at_300_K_per_cm3": 1.5e+20, "valence_top_at": "zone-boundary point k = (0, 0.5, 0.5)", "distance_to_the_next_valence_band_eV": 0.12}, "structure": {"cell": {"a": 7.665, "b": 3.703, "c": 12.342, "beta": 102.93}, "sites": [["Ge", "2m", 0.1674, 0, 0.3343], ["Ir", "2m", 0.2545, 0, 0.1553], ["Ir", "2n", 0.248, 0.5, 0.844], ["Se", "2m", 0.1626, 0, 0.7049], ["Se", "2m", 0.3357, 0, 0.9733], ["Se", "2n", 0.0459, 0.5, 0.1067], ["Se", "2n", 0.2415, 0.5, 0.4586], ["Se", "2n", 0.4719, 0.5, 0.2308]], "relaxed_in": "r²SCAN+rVV10", "starting_structure": "a guess, made by putting other elements into another crystal's structure, and relaxing or resizing it with learned potentials"}, "ground_state": {"method": "r²SCAN+rVV10", "program": "dft", "energy_above_hull_meV_per_atom": 0, "magnetic_order": "none"}, "notes_on_the_results": {"notes": ["HSE06 puts the valence top at zone-boundary point k = (0, 0, 0.5), so the holes' masses may differ from these.", "The remaining notes are on the crystal's structure and ground state.", "At its size, the gap in r²SCAN+rVV10 is typically 20 to 40% too narrow, by our tests, and can be under half the real one."]}, "run_times": {"this_property": ["r²SCAN+rVV10 single point with band energies, 7 runs (16 atoms, 70 k-points): from 9 s (bands at 1 k-point) to 51 s (bands at 320 k-points) on 16 vCPUs (AMD EPYC), summing to 3.6 min.", "BoltzTraP2, band interpolation and Boltzmann transport (16 atoms, 6 bands, 579 irreducible k-points): 23 s on 4 vCPUs (AMD EPYC).", "Together these used 59 vCPU-minutes."]}}